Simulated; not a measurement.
{"formula": "Cs2SrAs2O7", "space_group": "C2/c", "property": "orbital make-up of the electronic states", "method": {"name": "r²SCAN, with Löwdin's projections of the states", "program": "our DFT code", "known_error": "In our tests on 61 crystals, our DFT code and VASP agreed within 0.05 eV on a centre and 1 point on a share nine times in ten, but another choice of orbitals often changes a share by 10 to 60% of itself, and typically moves a centre by 0.1 eV, or by 0.3 for an early metal's d and 0.7 for a metal's p."}, "notes": ["Our DFT code projects the states on free atoms' orbitals, made orthogonal by Löwdin's method, and our own script averages over energy, so counts and shares are approximate.", "A shell's centre is the mean energy of the middle 80% of its filled states, over all its element's atoms, and its marks are the means around their 10% and 90% points. Its count includes its share of the bonds, so a formally empty shell has one too.", "What a shell has below the lowest energy that is counted, as in the 2s bands of N, O and F, is left out, so its count can be short.", "Energies are from the valence-band top, and states are counted down to −12 eV, or −17 for Cs 5p and As 4s. A shell may have gaps between its marks, so its centre is a mean and needn't be a level. Weight in a distant band can pull a mark far out, and the centre too.", "The shares of the highest filled and the lowest empty state are means over any states that are degenerate with them. Those within 0.3 eV can differ, since a flatter band nearby can outweigh that state.", "The empty d shell of Sr is projected on for the shares, and not for the counts.", "The empty d shell of Cs isn't projected on, so the other atoms' shares take in part of that weight.", "The d shell of Sr is wide enough to take in part of the neighbours' states, so its weight in the filled states can be too high.", "These states are calculated without spin–orbit coupling, which would split Cs 5p.", "The remaining notes are on the crystal's structure and ground state.", "The gap in r²SCAN is typically 20 to 30% too narrow, by our tests."], "caution": "Some of these results are doubtful; see the notes after them.", "values": {"filled_shells": {"Cs 5p": {"electrons_per_atom": 6.0, "centre_eV": -6.01, "lower_mark_eV": -6.3, "upper_mark_eV": -5.2}, "As 4s": {"electrons_per_atom": 0.5, "centre_eV": -7.7, "lower_mark_eV": -8.8, "upper_mark_eV": -6.0}, "As 4p": {"electrons_per_atom": 1.2, "centre_eV": -3.95, "lower_mark_eV": -6.4, "upper_mark_eV": -2.0}, "O 2p": {"electrons_per_atom": 5.1, "centre_eV": -1.6, "lower_mark_eV": -5.0, "upper_mark_eV": -0.2}}, "shares_within_0.3_eV_of_the_valence_band_top_percent": {"O 2p": 97, "Sr 4d": 1, "the rest": 2}, "shares_within_0.3_eV_of_the_conduction_band_bottom_percent": {"O 2p": 18, "As 4s": 13, "Sr 4d": 1, "the rest": 68}, "shares_of_the_highest_filled_state_percent": {"O 2p": 99, "the rest": 1}, "shares_of_the_lowest_empty_state_percent": {"O 2p": 15, "As 4s": 12, "Sr 4d": 1, "the rest": 72}}, "structure": {"cell": {"a": 10.864, "b": 6.21, "c": 13.988, "beta": 106.67}, "sites": [["Cs", "8f", 0.1481, 0.2186, 0.6696], ["Sr", "4c", 0.25, 0.25, 0], ["As", "8f", 0.0332, 0.2751, 0.3707], ["O", "4e", 0, 0.1539, 0.25], ["O", "8f", 0.1084, 0.4913, 0.8675], ["O", "8f", 0.1122, 0.3057, 0.1125], ["O", "8f", 0.1226, 0.0828, 0.4401]], "relaxed_in": "r²SCAN", "starting_structure": "a guess, made by putting other elements into another crystal's structure, and relaxing or resizing it with learned potentials"}, "ground_state": {"method": "r²SCAN", "program": "our DFT code", "energy_above_hull_meV_per_atom": 0, "magnetic_order": "none"}, "notes_on_the_results": {"notes": ["The highest energy at which Cs 5p holds most of the states is −5.65 eV, and the next band begins 0.65 eV above that.", "The rest of the states lies in shells that aren't named, such as most elements' outer s, or in no orbital, as between the atoms. At the conduction-band bottom it is so large that the named shells are a poor description. Most metals' empty p shells aren't projected on, so their neighbours' counts and shares take in part of that weight."]}, "run_times": {"this_property": ["Our DFT code, r²SCAN single point with density of states, 2 runs (24 atoms, 5×5×5 k-mesh, 11×11×11 k-mesh for the density of states): 70 s to 2.4 min each on 16 vCPUs.", "Of these, the runs added for the analysis of the shells (methods run: r²SCAN) used 19 vCPU-minutes.", "Of these, the runs added for the analysis of the band edges (methods run: r²SCAN) used 39 vCPU-minutes.", "A calculation may also rest on runs that weren't added for it."]}}